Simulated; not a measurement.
{"formula": "MnSbO2At", "space_group": "P2_1/m", "property": "band gap", "method": {"name": "HSE06, without phonons or spin–orbit coupling, but for the values that name the coupling", "program": "dft", "known_error": "In our tests on 44 magnetic insulators of 3d metals, HSE06 missed the measured gap, mostly an edge of absorption, by 0.7 eV on average, and was usually too wide."}, "notes": ["Whether the gap is direct is judged in the zone of the magnetic cell, which is twice as large as the crystal's primitive cell and folds its bands.", "That is with the moments along c, and is only an estimate, since a magnet's band edges may be other states in the two methods.", "The remaining notes are on the crystal's structure and ground state.", "Nearly all the compounds of At from which the hull is built are copies of like elements' compounds, so a missing competing phase is likelier than usual.", "Spin–orbit coupling, left out unless a result names it, is strong in At. In our r²SCAN tests it raised four astatides' formation energies by 0.2 eV per At atom, lowered KAtF₄'s by as much, and narrowed the astatides' gaps by up to 0.9 eV.", "r²SCAN+rVV10 can choose the wrong magnetic order, or give one to a crystal that really has none."], "caution": "The crystal's structure or ground state is in some doubt; see the notes after the results.", "structure": {"cell": {"a": 7.191, "b": 4.099, "c": 7.353, "beta": 92.3}, "sites": [["Mn", "2e", 0.132, 0.25, 0.0885], ["Sb", "2e", 0.6183, 0.25, 0.1595], ["O", "2e", 0.4021, 0.25, 0.9558], ["O", "2e", 0.8502, 0.25, 0.0096], ["At", "2e", 0.236, 0.25, 0.4513]], "relaxed_in": "r²SCAN+rVV10", "starting_structure": "a guess, made by putting other elements into another crystal's structure, with its cell estimated from like compounds, by learned potentials and a fit to DFT's volumes"}, "values": {"band_gap_eV": 2.12, "gap_type": "indirect", "least_direct_gap_eV": 2.37, "band_gap_with_spin_orbit_eV": 1.48}, "ground_state": {"method": "r²SCAN+rVV10", "program": "dft", "energy_above_hull_meV_per_atom": 97, "band_gap_eV": 1.63, "band_gap_with_spin_orbit_eV": 0.99, "magnetic_order": "antiferromagnetic"}, "notes_on_the_results": {"notes": ["The gap with spin–orbit coupling is HSE06's, less the 0.64 eV that the coupling takes from the gap in r²SCAN+rVV10 on this structure.", "The remaining notes are on the crystal's structure and ground state.", "In its magnetic order, a distortion strains the crystal by up to 0.4% and shifts atoms by up to 0.03 Å, which is averaged out in the structure that is given.", "The ground state's band edges weren't searched for again with spin–orbit coupling, so its gap with that may be too wide."]}, "run_times": {"this_property": ["HSE06 single point with band energies (20 atoms, 3×3×3 k-mesh, bands at 6 k-points, spin-polarised): 80 s on 32 vCPUs (Intel Xeon).", "PBEsol+U single point (20 atoms, 8 k-points, spin-polarised): 26 s on 4 vCPUs (Intel Xeon).", "HSE06 single point (20 atoms, 3×3×3 k-mesh, spin-polarised): 51 s on 32 vCPUs (Intel Xeon).", "Together these used 72 vCPU-minutes."]}}